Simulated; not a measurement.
{"formula": "Fr2Sn(NH2)6", "space_group": "P-3", "property": "orbital make-up of the electronic states", "method": {"name": "r²SCAN, with Löwdin's projections of the states", "program": "our DFT code", "known_error": "In our tests on 61 crystals, our DFT code and VASP agreed within 0.05 eV on a centre and 1 point on a share nine times in ten, but another choice of orbitals often changes a share by 10 to 60% of itself, and typically moves a centre by 0.1 eV, or by 0.3 for an early metal's d and 0.7 for a metal's p."}, "notes": ["Our DFT code projects the states on free atoms' orbitals, made orthogonal by Löwdin's method, and our own script averages over energy, so counts and shares are approximate.", "A shell's centre is the mean energy of the middle 80% of its filled states, over all its element's atoms, and its marks are the means around their 10% and 90% points. Its count includes its share of the bonds, so a formally empty shell has one too.", "What a shell has below the lowest energy that is counted, as in the 2s bands of N, O and F, is left out, so its count can be short.", "Energies are from the valence-band top, and states are counted down to −12 eV, or −17 for Sn 5s. A shell may have gaps between its marks, so its centre is a mean and needn't be a level. Weight in a distant band can pull a mark far out, and the centre too.", "The shares of the highest filled and the lowest empty state are means over any states that are degenerate with them. Those within 0.3 eV can differ, since a flatter band nearby can outweigh that state.", "These states are calculated without spin–orbit coupling, which would split Sn 5p.", "The remaining notes are on the crystal's structure and ground state.", "Nearly all the compounds of Fr from which the hull is built are copies of like elements' compounds, so a missing competing phase is likelier than usual.", "The gap in r²SCAN is typically 20 to 30% too narrow, by our tests."], "caution": "Some of these results are doubtful; see the notes after them.", "values": {"filled_shells": {"Sn 5s": {"electrons_per_atom": 0.9, "centre_eV": -7.22, "lower_mark_eV": -14.5, "upper_mark_eV": -6.1}, "Sn 5p": {"electrons_per_atom": 1.3, "centre_eV": -3.47, "lower_mark_eV": -5.4, "upper_mark_eV": -1.8}, "N 2p": {"electrons_per_atom": 4.4, "centre_eV": -3.04, "lower_mark_eV": -6.7, "upper_mark_eV": -0.3}, "H 1s": {"electrons_per_atom": 0.4, "centre_eV": -5.86, "lower_mark_eV": -7.0, "upper_mark_eV": -3.0}}, "shares_within_0.3_eV_of_the_valence_band_top_percent": {"N 2p": 94, "H 1s": 1, "the rest": 5}, "shares_within_0.3_eV_of_the_conduction_band_bottom_percent": {"H 1s": 9, "N 2p": 5, "Sn 5s": 4, "the rest": 83}, "shares_of_the_highest_filled_state_percent": {"N 2p": 95, "the rest": 5}, "shares_of_the_lowest_empty_state_percent": {"H 1s": 9, "Sn 5s": 4, "N 2p": 2, "the rest": 85}}, "structure": {"cell": {"a": 7.18, "c": 5.682}, "sites": [["Fr", "2d", "1/3", "2/3", 0.2331], ["Sn", "1a", 0, 0, 0], ["N", "6g", 0.0961, 0.2886, 0.7869], ["H", "6g", 0.1884, 0.9444, 0.616], ["H", "6g", 0.1208, 0.7405, 0.7856]], "relaxed_in": "r²SCAN", "starting_structure": "a guess, made by putting other elements into another crystal's structure, with its cell estimated from like compounds, by learned potentials and a fit to DFT's volumes"}, "ground_state": {"method": "r²SCAN", "program": "our DFT code", "energy_above_hull_meV_per_atom": 0, "magnetic_order": "none"}, "notes_on_the_results": {"notes": ["The rest of the states lies in shells that aren't named, such as most elements' outer s, or in no orbital, as between the atoms. At the conduction-band bottom it is so large that the named shells are a poor description. Most metals' empty p shells aren't projected on, so their neighbours' counts and shares take in part of that weight.", "The remaining notes are on the crystal's structure and ground state.", "The crystal's relaxation moved far from the starting structure."]}, "run_times": {"this_property": ["Our DFT code, r²SCAN single point with density of states (21 atoms, 80 k-points, 810-point k-mesh for the density of states): 35 s on 16 vCPUs (Intel Xeon)."]}}